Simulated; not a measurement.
{"formula": "Y5As4Te", "space_group": "C2/m", "property": "Bader charges", "method": {"name": "r²SCAN+rVV10, with Bader's analysis of the density", "program": "our DFT code", "known_error": "In our tests on over 100 crystals, our DFT code's and VASP's mean charges of an element differed by 0.01 e in the median, and by about 0.3 e at most, in perchlorates, where our DFT code's match a calculation with all the electrons."}, "notes": ["A Bader charge is not an oxidation state: in a salt it's usually smaller, and in an alloy it also counts how the atoms share the space.", "Our own script averages the atoms' charges, and gives any maximum of the density on a bond between two like atoms of a non-metal or metalloid to those atoms.", "Electrons between the atoms, as in an electride, count as an atom's unless the density has a maximum there.", "The values leave out spin–orbit coupling."], "values": {"mean_charges_e": {"Y": 1.79, "As": -1.89, "Te": -1.4}, "mean_basin_volumes_Å3": {"Y": 15.8, "As": 33.9, "Te": 38.3}}, "structure": {"cell": {"a": 13.782, "b": 4.142, "c": 10.188, "beta": 119.62}, "sites": [["Y", "2a", 0, 0, 0], ["Y", "4i", 0.2064, 0, 0.8146], ["Y", "4i", 0.3908, 0, 0.6106], ["As", "4i", 0.2038, 0, 0.2976], ["As", "4i", 0.4032, 0, 0.1037], ["Te", "2c", 0, 0, 0.5]], "relaxed_in": "r²SCAN+rVV10", "starting_structure": "a guess, made by putting other elements into another crystal's structure, and relaxing or resizing it with learned potentials"}, "ground_state": {"method": "r²SCAN+rVV10", "program": "our DFT code", "energy_above_hull_meV_per_atom": 3, "magnetic_order": "none"}, "notes_on_the_results": {"notes": ["The remaining notes are on the crystal's structure and ground state.", "An estimate puts this formula's other structure higher. It rests on a stored DFT result in VASP's r²SCAN, shifted by a fit to the scale of our DFT code's r²SCAN+rVV10. Only the shift depends on a structure that a learned potential relaxed."]}, "run_times": {"this_property": ["Our DFT code, r²SCAN+rVV10 single point with Bader charges (10 atoms, 400 k-points): 16 s on 16 vCPUs (AMD EPYC)."]}}